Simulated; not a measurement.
{"material": "P6₃mc BeO(10-10) on Pnma YAlO₃(110)", "family": "junctions of semiconductors and insulators", "design": {"substrate": "YAlO3", "film": "BeO", "fit": 1}, "method": "One abrupt interface between two stoichiometric slabs in vacuum, at 0 K, with the film strained to the substrate. Indices are on the axes of each space group's standard setting. Each crystal was relaxed beforehand in r²SCAN+rVV10 in VASP. The learned potential PET-MAD ranked its faces and endings, and with D3 chose the arrangement, and but for magnetic metals and some other magnets set the film's thinning and inner displacements and each slab's far face, which DFT holds as they are. r²SCAN+rVV10 in our DFT code (PAW, 480 eV, dipole correction) relaxed up to 6 Å on each side of the interface, and the same atoms of each slab alone, for up to three pairs of endings. The values are those of the pair with the highest work of separation less the cost of its two cuts, which is the potential's less what the bare slabs gain in DFT. Band edges are those of the unstrained bulk crystals in HSE06, plus any spin–orbit shift from r²SCAN in VASP, lined up by the atoms' potentials in each slab's middle, and followed to the interface along any field there.", "check_against_measurements": {"summary": "The valence offsets were compared with published measurements on 103 pairs, whatever face was measured, and the conduction offsets on 40, many of them derived from measured gaps. They were 0.91 and 0.93 eV off (root mean square). Half of the valence offsets were within 0.38 eV, but 19 missed by over 1 eV, and the worst by 3.9 eV. Sorted afterwards, those with a face that is said to be made neutral by a partly filled plane, or with a warning of a field, did no better than predicting no change, and those with a gap of over 6 eV were about 1.2 eV off. The work and the dipole are unchecked. About a fifth of the library was added after this comparison: most of its magnets, ordered alloys and semimetals, every crystal of over 24 atoms, and those with Pr, Nd or a noble gas.", "properties": {"valence offset": {"bar": "missed, with a mean error in a change of 0.92 eV, against a bar of 0.35 and 1.76 for predicting no change", "least_change_taken_as_resolved": "0.95 eV"}, "conduction offset": {"bar": "missed, with a mean error in a change of 0.70 eV, against a bar of 0.35 and 1.42 for predicting no change", "least_change_taken_as_resolved": "0.95 eV"}}}, "warnings": ["Nothing tests how far the two crystals would react in time, or whether this interface could be grown. Other faces, endings or oxygen contents can give very different values."], "caution": "Some of these results are doubtful; see the notes after them.", "substrate": {"formula": "YAlO3", "space_group": "Pnma", "lattice_lengths_A": [5.308, 7.359, 5.168], "face": "(110)", "cells_in_the_ending": 1, "outer_planes_before_relaxing": "YO, O₂ at 0.5 Å, Al₂ at 1.3 Å, YO₂ at 2.1 Å (the cut goes through a plane of Y₂O₄, and leaves it partly filled, with YO₂)", "on_the_relaxed_bare_face": "each element's outermost atom lies at a depth of 0.0 Å for O, 0.2 Å for Y and 1.4 Å for Al", "hse06_gap_eV": 7.36, "r2scan_rvv10_gap_without_spin_orbit_coupling_eV": 6.24, "spin_orbit_coupling_included": true, "bare_ionisation_energy_eV": 7.38, "bare_electron_affinity_eV": 0.02}, "film": {"formula": "BeO", "space_group": "P6_3mc", "lattice_lengths_A": [2.689, 2.689, 4.366], "face": "(10-10)", "cells_in_the_ending": 1, "outer_planes_before_relaxing": "BeO, BeO at 0.8 Å, BeO at 2.3 Å", "on_the_relaxed_bare_face": "each element's outermost atom lies at a depth of 0.0 Å for O and 0.2 Å for Be", "note": "The lattice lengths are the unstrained crystal's, and the bare levels the strained film's.", "hse06_gap_eV": 9.59, "r2scan_rvv10_gap_without_spin_orbit_coupling_eV": 8.51, "spin_orbit_coupling_included": false, "bare_ionisation_energy_eV": 8.5, "bare_electron_affinity_eV": -1.09}, "fit": "4 cells of BeO(10-10) on 1 of YAlO₃(110), with [1-21-3] along [001], in 46.9 Å² and 202 atoms; the film is strained by +2.9% and −3.0% in the plane and +0.3% along its normal", "values": {"valence_offset_eV": 0.77, "conduction_offset_eV": 3.01, "work_of_separation_J_per_m2": 1.9, "shortest_distance_across_A": 1.63, "interface_dipole_eV": 1.9, "alignment": "staggered (type II), with the lower conduction edge in YAlO₃ and the higher valence edge in BeO"}, "standard_errors": {}, "definitions": {"valence_offset_eV": "The film's valence edge less the substrate's.", "conduction_offset_eV": "The film's conduction edge less the substrate's.", "work_of_separation_J_per_m2": "The energy to part the interface into two relaxed slabs, with the film still strained.", "shortest_distance_across_A": "The shortest distance between an atom of the substrate and one of the film.", "interface_dipole_eV": "How far joining raises the film's levels against the substrate's, from where a common vacuum level puts them."}, "search": ["the learned potential PET-MAD, with D3's dispersion, relaxed 64 placings of 2 pairs of endings, and has a work of separation of 2.02 J/m² for this one", "YAlO₃ ends, before relaxing and in one cell of its face, in YO, O₂ at 0.5 Å, Al₂ at 1.3 Å, YO₂ at 2.1 Å (the cut goes through a plane of Y₂O₄, and leaves it partly filled, with YO₂)", "BeO ends, before relaxing and in one cell of its face, in BeO, BeO at 0.8 Å, BeO at 2.3 Å"], "other_endings": ["in the same DFT with YAlO₃ ending in O₂, YO at 0.4 Å, Al₂ at 1.2 Å, YO₂ at 2.0 Å (the cut goes through a plane of YO₅, and leaves it partly filled, with O₂), which ranks 0.45 J/m² behind: valence offset +0.48 eV, conduction offset +2.71 eV, dipole +1.20 eV and work of separation 1.41 J/m², with a bare ionisation energy of 7.78 eV for YAlO₃ and Be–O nearest across (its joined cell's furthest atom, of O, moved 0.56 Å)"], "bonding": "shortest distance across 1.63 Å (Be–O, the film's atom first); contacts within 1.17 times their covalent radii and 0.7 Å of both atoms' shortest: Be–O 6.4 per nm² at 1.63–1.73 Å, O–Y 6.4 per nm² at 2.19–2.87 Å, Be–Y 2.1 per nm² at 2.55 Å", "structure": {"cell_A": [[5.168, 0.0, 0.0], [0.0, 9.073, 0.0], [0.0, 0.0, 50.4]], "symbols": "Y O O O Al Al O Y O O O O Y O Al Al O Y O O O O Y O Al Al O Y O O O O Y O Al Al O Y O O O O Y O Al Al O Y O O O O Y O Al Al O Y O O O O Y O Al Al O Y O O O O Y O Al Al O Y O O O O Y O Al Al O O O Y Be O Be O Be O Be O Be O Be O Be O Be O Be O Be O Be O Be O Be O Be O Be O Be O Be O Be O Be O Be O Be O Be O Be O Be O Be O Be O Be O Be O Be O Be O Be O Be O Be O Be O Be O Be O Be O Be O Be O Be O Be O Be O Be O Be O Be O Be O Be O Be O Be O Be O Be O Be O Be O Be O Be O Be O", "substrate_atoms": 90, "positions_from_the_learned_potential_A": [[2.73, 1.77, 7.53], [2.38, 8.73, 7.31], [4.94, 1.73, 7.7], [3.49, 3.88, 7.94], [5.02, 3.29, 8.72], [2.57, 7.86, 8.76], [1.56, 2.39, 9.33], [0.11, 0.49, 9.53], [0.45, 4.81, 9.53], [3.58, 6.7, 9.61], [1.07, 7.54, 9.67], [3.07, 0.24, 9.78], [2.64, 4.62, 9.82], [4.13, 2.61, 10.17], [2.6, 1.79, 10.83], [5.16, 6.29, 10.59], [1.1, 0.88, 11.49], [2.53, 7.93, 11.66], [2.16, 3.34, 11.76], [4.09, 5.16, 11.78], [1.49, 5.94, 11.81], [4.74, 7.75, 11.88], [5.12, 3.16, 12.09], [3.65, 1.13, 12.24], [5.17, 0.24, 12.9], [2.58, 4.78, 12.87], [1.52, 8.41, 13.6], [0.06, 6.43, 13.75], [0.43, 1.8, 13.89], [3.65, 3.61, 13.97], [1.07, 4.4, 13.98], [3.01, 6.21, 14.07], [2.64, 1.57, 14.2], [4.1, 8.67, 14.35], [2.58, 7.76, 15.05], [0.0, 3.23, 15.05], [1.07, 6.86, 15.75], [2.52, 4.88, 15.9], [2.15, 0.25, 16.04], [4.1, 2.06, 16.13], [1.52, 2.85, 16.13], [4.74, 4.65, 16.22], [5.11, 0.02, 16.35], [3.65, 7.11, 16.5], [0.0, 6.21, 17.21], [2.58, 1.67, 17.21], [1.52, 5.31, 17.91], [0.06, 3.33, 18.06], [0.43, 7.77, 18.19], [3.65, 0.5, 18.28], [1.07, 1.29, 18.28], [3.01, 3.1, 18.37], [2.64, 7.54, 18.51], [4.1, 5.56, 18.66], [2.58, 4.66, 19.36], [0.0, 0.12, 19.36], [1.07, 3.75, 20.06], [2.52, 1.78, 20.21], [2.15, 6.22, 20.34], [4.1, 8.02, 20.43], [1.52, 8.81, 20.44], [4.74, 1.55, 20.52], [5.11, 5.99, 20.66], [3.65, 4.01, 20.81], [0.0, 3.11, 21.52], [2.59, 7.64, 21.52], [1.51, 2.21, 22.21], [0.04, 0.19, 22.36], [0.45, 4.68, 22.49], [3.68, 6.5, 22.55], [1.09, 7.26, 22.64], [3.0, 0.01, 22.64], [2.64, 4.49, 22.74], [4.07, 2.49, 22.96], [2.57, 1.54, 23.59], [0.0, 6.12, 23.77], [1.09, 0.67, 24.33], [2.51, 7.77, 24.57], [2.07, 3.08, 24.75], [4.05, 4.9, 24.54], [1.58, 5.7, 24.82], [4.69, 7.56, 24.83], [5.0, 2.9, 24.99], [3.67, 0.87, 25.02], [0.07, 9.04, 25.72], [2.68, 4.58, 25.62], [1.58, 8.39, 26.57], [0.21, 1.51, 26.75], [3.68, 3.69, 26.74], [2.45, 1.47, 26.78], [2.36, 1.31, 42.86], [1.08, 0.55, 43.09], [5.1, 1.4, 42.44], [3.64, 0.54, 42.38], [1.84, 2.51, 40.75], [0.41, 1.68, 40.79], [0.58, 0.26, 40.02], [4.29, 8.48, 40.01], [2.5, 1.39, 38.46], [1.05, 0.54, 38.47], [5.09, 1.39, 37.68], [3.64, 0.54, 37.67], [1.86, 2.52, 36.12], [0.41, 1.67, 36.13], [0.56, 0.25, 35.34], [4.28, 8.48, 35.33], [2.5, 1.39, 33.79], [1.05, 0.54, 33.8], [5.09, 1.39, 33.01], [3.64, 0.54, 33.0], [1.85, 2.54, 31.48], [0.41, 1.66, 31.45], [4.45, 2.53, 30.69], [3.01, 1.67, 30.77], [2.49, 1.36, 29.33], [1.07, 0.52, 29.08], [5.04, 1.38, 28.38], [3.62, 0.58, 28.42], [3.66, 8.12, 42.86], [2.38, 7.36, 43.09], [1.22, 8.2, 42.44], [4.93, 7.34, 42.38], [3.13, 0.25, 40.75], [1.7, 8.48, 40.79], [1.87, 7.07, 40.02], [0.41, 6.21, 40.01], [3.79, 8.19, 38.46], [2.34, 7.34, 38.47], [1.21, 8.19, 37.68], [4.93, 7.34, 37.67], [3.15, 0.25, 36.12], [1.7, 8.48, 36.13], [1.86, 7.06, 35.34], [0.41, 6.21, 35.33], [3.79, 8.19, 33.79], [2.34, 7.34, 33.8], [1.21, 8.19, 33.01], [4.93, 7.34, 33.0], [3.16, 0.23, 31.48], [1.7, 8.48, 31.46], [0.54, 0.23, 30.66], [4.28, 8.47, 30.66], [3.81, 8.17, 29.05], [2.35, 7.34, 29.08], [1.17, 8.1, 28.23], [4.94, 7.38, 28.31], [4.95, 5.85, 42.86], [3.67, 5.09, 43.09], [2.51, 5.93, 42.44], [1.06, 5.08, 42.38], [4.43, 7.05, 40.75], [3.0, 6.21, 40.79], [3.16, 4.8, 40.02], [1.7, 3.94, 40.01], [5.09, 5.93, 38.46], [3.64, 5.08, 38.47], [2.5, 5.92, 37.68], [1.05, 5.08, 37.67], [4.44, 7.06, 36.12], [2.99, 6.21, 36.13], [3.15, 4.79, 35.34], [1.7, 3.94, 35.33], [5.09, 5.93, 33.79], [3.64, 5.08, 33.8], [2.5, 5.92, 33.01], [1.05, 5.08, 33.0], [4.45, 7.06, 31.43], [2.99, 6.21, 31.45], [1.83, 7.07, 30.68], [0.41, 6.21, 30.64], [5.09, 5.95, 28.98], [3.64, 5.07, 29.09], [2.38, 5.85, 28.66], [1.12, 5.07, 28.31], [1.07, 3.58, 42.86], [4.96, 2.82, 43.09], [3.81, 3.67, 42.44], [2.35, 2.81, 42.38], [0.55, 4.78, 40.75], [4.29, 3.94, 40.79], [4.45, 2.53, 40.02], [2.99, 1.67, 40.01], [1.21, 3.66, 38.46], [4.93, 2.81, 38.47], [3.79, 3.66, 37.68], [2.34, 2.81, 37.67], [0.56, 4.79, 36.12], [4.28, 3.94, 36.13], [4.44, 2.52, 35.34], [2.99, 1.67, 35.33], [1.21, 3.66, 33.79], [4.93, 2.81, 33.8], [3.79, 3.66, 33.01], [2.34, 2.81, 33.0], [0.57, 4.81, 31.44], [4.29, 3.94, 31.47], [3.15, 4.78, 30.7], [1.69, 3.95, 30.68], [1.17, 3.67, 29.1], [4.9, 2.82, 29.11], [3.69, 3.62, 28.37], [2.32, 2.75, 28.55]], "relaxed_positions_A": [[2.73, 1.77, 7.53], [2.38, 8.73, 7.31], [4.94, 1.73, 7.7], [3.49, 3.88, 7.94], [5.02, 3.29, 8.72], [2.57, 7.86, 8.76], [1.56, 2.39, 9.33], [0.11, 0.49, 9.53], [0.45, 4.81, 9.53], [3.58, 6.7, 9.61], [1.07, 7.54, 9.67], [3.07, 0.24, 9.78], [2.64, 4.62, 9.82], [4.13, 2.61, 10.17], [2.6, 1.79, 10.83], [5.16, 6.29, 10.59], [1.1, 0.88, 11.49], [2.53, 7.93, 11.66], [2.16, 3.34, 11.76], [4.09, 5.16, 11.78], [1.49, 5.94, 11.81], [4.74, 7.75, 11.88], [5.12, 3.16, 12.09], [3.65, 1.13, 12.24], [5.17, 0.24, 12.9], [2.58, 4.78, 12.87], [1.52, 8.41, 13.6], [0.06, 6.43, 13.75], [0.43, 1.8, 13.89], [3.65, 3.61, 13.97], [1.07, 4.4, 13.98], [3.01, 6.21, 14.07], [2.64, 1.57, 14.2], [4.1, 8.67, 14.35], [2.58, 7.76, 15.05], [0.0, 3.23, 15.05], [1.07, 6.86, 15.75], [2.52, 4.88, 15.9], [2.15, 0.25, 16.04], [4.1, 2.06, 16.13], [1.52, 2.85, 16.13], [4.74, 4.65, 16.22], [5.11, 0.02, 16.35], [3.65, 7.11, 16.5], [0.0, 6.21, 17.21], [2.58, 1.67, 17.21], [1.52, 5.31, 17.91], [0.06, 3.33, 18.06], [0.43, 7.77, 18.19], [3.65, 0.5, 18.28], [1.07, 1.29, 18.28], [3.01, 3.1, 18.37], [2.64, 7.54, 18.51], [4.1, 5.56, 18.66], [2.58, 4.66, 19.36], [0.0, 0.12, 19.36], [1.07, 3.75, 20.06], [2.52, 1.78, 20.21], [2.15, 6.22, 20.34], [4.1, 8.02, 20.43], [1.52, 8.81, 20.44], [4.74, 1.55, 20.52], [5.11, 5.99, 20.66], [3.65, 4.01, 20.81], [0.0, 3.11, 21.52], [2.59, 7.65, 21.52], [1.5, 2.22, 22.21], [0.04, 0.19, 22.36], [0.45, 4.68, 22.49], [3.68, 6.5, 22.55], [1.09, 7.26, 22.64], [3.0, 0.01, 22.63], [2.64, 4.5, 22.73], [4.07, 2.49, 22.97], [2.57, 1.55, 23.59], [0.01, 6.12, 23.77], [1.1, 0.67, 24.34], [2.52, 7.76, 24.56], [2.08, 3.07, 24.77], [4.06, 4.9, 24.54], [1.58, 5.7, 24.82], [4.7, 7.57, 24.83], [5.01, 2.9, 24.99], [3.67, 0.86, 25.02], [0.08, 9.04, 25.7], [2.69, 4.57, 25.61], [1.57, 8.39, 26.58], [0.2, 1.51, 26.76], [3.67, 3.7, 26.75], [2.44, 1.47, 26.78], [2.35, 1.3, 42.88], [1.07, 0.54, 43.11], [5.08, 1.39, 42.47], [3.62, 0.53, 42.4], [1.83, 2.5, 40.77], [0.4, 1.67, 40.81], [0.56, 0.25, 40.05], [4.27, 8.47, 40.03], [2.49, 1.38, 38.48], [1.04, 0.53, 38.5], [5.07, 1.38, 37.7], [3.62, 0.53, 37.69], [1.84, 2.51, 36.15], [0.39, 1.66, 36.16], [0.55, 0.24, 35.37], [4.27, 8.47, 35.36], [2.49, 1.38, 33.81], [1.04, 0.53, 33.82], [5.07, 1.38, 33.03], [3.62, 0.53, 33.02], [1.83, 2.53, 31.5], [0.39, 1.66, 31.47], [4.43, 2.52, 30.7], [2.99, 1.66, 30.78], [2.48, 1.35, 29.33], [1.05, 0.51, 29.1], [5.03, 1.37, 28.38], [3.6, 0.57, 28.43], [3.64, 8.11, 42.88], [2.36, 7.35, 43.11], [1.21, 8.19, 42.47], [4.92, 7.33, 42.4], [3.12, 0.24, 40.77], [1.69, 8.47, 40.81], [1.85, 7.06, 40.05], [0.39, 6.2, 40.03], [3.78, 8.18, 38.48], [2.33, 7.33, 38.5], [1.19, 8.18, 37.7], [4.91, 7.33, 37.69], [3.13, 0.24, 36.15], [1.68, 8.47, 36.16], [1.84, 7.05, 35.37], [0.39, 6.2, 35.36], [3.78, 8.18, 33.81], [2.33, 7.33, 33.82], [1.19, 8.18, 33.03], [4.91, 7.33, 33.02], [3.14, 0.22, 31.5], [1.68, 8.47, 31.48], [0.53, 0.22, 30.67], [4.26, 8.46, 30.68], [3.8, 8.16, 29.06], [2.32, 7.33, 29.09], [1.14, 8.09, 28.23], [4.91, 7.36, 28.31], [4.93, 5.84, 42.88], [3.65, 5.08, 43.11], [2.5, 5.92, 42.47], [1.04, 5.07, 42.4], [4.41, 7.04, 40.77], [2.98, 6.2, 40.81], [3.14, 4.79, 40.05], [1.69, 3.93, 40.03], [5.07, 5.92, 38.48], [3.62, 5.06, 38.5], [2.49, 5.91, 37.7], [1.04, 5.07, 37.69], [4.42, 7.05, 36.15], [2.98, 6.2, 36.16], [3.13, 4.78, 35.37], [1.68, 3.93, 35.36], [5.07, 5.92, 33.81], [3.62, 5.06, 33.82], [2.49, 5.91, 33.03], [1.04, 5.07, 33.02], [4.43, 7.05, 31.45], [2.97, 6.2, 31.47], [1.82, 7.06, 30.69], [0.39, 6.2, 30.66], [5.07, 5.94, 28.98], [3.62, 5.06, 29.12], [2.36, 5.84, 28.67], [1.1, 5.06, 28.33], [1.06, 3.57, 42.88], [4.94, 2.81, 43.11], [3.79, 3.66, 42.47], [2.33, 2.8, 42.4], [0.53, 4.77, 40.77], [4.27, 3.93, 40.81], [4.44, 2.52, 40.05], [2.98, 1.66, 40.03], [1.19, 3.65, 38.48], [4.91, 2.8, 38.5], [3.78, 3.65, 37.7], [2.33, 2.8, 37.69], [0.55, 4.78, 36.15], [4.27, 3.93, 36.16], [4.42, 2.51, 35.37], [2.97, 1.66, 35.36], [1.19, 3.65, 33.81], [4.91, 2.8, 33.82], [3.78, 3.65, 33.03], [2.33, 2.8, 33.02], [0.55, 4.8, 31.46], [4.27, 3.93, 31.49], [3.14, 4.77, 30.72], [1.68, 3.94, 30.71], [1.15, 3.66, 29.12], [4.88, 2.81, 29.12], [3.68, 3.62, 28.37], [2.3, 2.74, 28.56]], "largest_force_eV_per_A": 0.075}, "notes_on_the_results": {"warnings": ["YAlO₃'s bare levels, and so the dipole, are those of its partly filled plane, and may be far from a real surface's. So may the line-up, where the crystals hardly bond."]}, "run_times": ["structure search with the learned potential PET-MAD and D3 (202 atoms): 962 s on 16 vCPUs (AMD EPYC).", "r²SCAN+rVV10 potentials and edges of a bulk crystal in our DFT code, 2 runs (4 to 20 atoms): 3 to 11 s each on 16 vCPUs (AMD EPYC).", "HSE06 band edges of a bulk crystal in our DFT code, 2 runs (4 to 20 atoms): 4 to 8 s each on 16 vCPUs (AMD EPYC).", "r²SCAN+rVV10 relaxation of a slab in our DFT code, 5 runs (90 to 202 atoms): 64 to 565 s each on 16 vCPUs (AMD EPYC, Intel Xeon).", "r²SCAN+rVV10 single point of a slab in our DFT code, 5 runs (90 to 202 atoms): 58 to 164 s each on 16 vCPUs (AMD EPYC, Intel Xeon)."]}